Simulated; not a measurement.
{"reaction": "Hf(CH3O)3F + CH3OH → Hf(CH3O)4 + HF", "what": "Protolysis in the gas: the CH3O of CH3OH takes the place of F on Hf, and that leaves with its H.", "about": "One reaction of two uncharged molecules in the gas. The first is a precursor for atomic layer or chemical vapour deposition, a fragment of one or the product of its earlier exchanges, and the other a co-reactant, etchant, by-product or radical that it may meet. Such reactions run where doses overlap, and are only analogues of those on a surface. The reaction was listed by rule, so the same pair may react faster in another way, and its molecules may never have been made. Each is taken as a monomer, though some, such as BH3 and many of Al's, dimerise. Formulas show which atoms are joined, and no multiple bonds.", "method": {"program": "PySCF 2.15.1, in Gaussian basis sets with density fitting. Elements beyond Kr have scalar-relativistic core potentials, and lighter ones no relativity.", "search": "The learned potential OrbMol-v2 searched each molecule's shapes, conformers and spins. It sought the path from random guesses with the bonds half made, and by drawing the free molecules together, and followed each saddle down on both sides. Isomers of one complex are taken to interconvert freely.", "structures": "The lowest few forms of each molecule and the lowest path's saddles were relaxed in ωB97X-D3(BJ), in def2-TZVP with def2-SVP on C and H. So were that path's intermediates, and the reactants' complex and the deepest one where the potential binds them by over 34 kJ/mol, in one whole spin. That functional also gave the harmonic vibrations (by finite differences), the dipoles, the Mayer bond orders and the Hirshfeld charges, whose free atoms are spherical, spin-restricted Hartree–Fock ones.", "energies": "Single points on those structures in def2-TZVPD, with no counterpoise correction. ωB97M-V is the main method, and each molecule has the spin that is lowest in it. Open shells are unrestricted, and so is a singlet saddle, pair's complex or molecule with a partly filled d shell, where ωB97X-D3(BJ) finds that lower. Those states were tested for stability only in that functional, from which the others start. The d⁰ molecules of Cr, Ru and Os were tested too, unless a doubt says otherwise, but are taken as open shells only where all four functionals prefer that by 8 kJ/mol or more, since exact exchange favours it. Other singlet molecules are restricted and untested. r²SCAN has no exact exchange, and usually puts barriers too low. Spin–orbit coupling is left out, but for the levels of free O, OH and halogen atoms, which are from separate first-order PBE0 runs in our DFT code.", "CCSD(T)": "On restricted Hartree–Fock orbitals with a frozen core, in def2-TZVPP, plus MP2's change on going to def2-QZVPP. It isn't extrapolated to a complete basis. Transition metals' outer s and p shells, and the d shells of Ga to Br and In to I, are correlated in these valence bases with no counterpoise correction, which overbinds their saddles and complexes (by up to 26 kJ/mol, or 39%, in a few tests in MP2).", "thermal_terms": "Ideal gases at 1 bar, of rigid rotors with unscaled harmonic vibrations, each in one conformer. The entropy of modes under about 100 cm⁻¹ is damped by Grimme's formula. All the methods share these terms.", "rates": "Transition-state theory from the free reactants over each saddle, with Eckart's tunnelling. That is in series with their meeting, as hard spheres 5 Å across, and with the products' parting, by detailed balance with such a meeting (or for a single product, with its falling apart at kT/h). They're forward rates, in the limit of high pressure, with any complex in a steady state. An error of 10 kJ/mol changes one eightfold at 300 °C. The shared entropies' error can be tenfold too, and isn't in the spread."}, "known_errors": ["Against measurements on small molecules, ωB97M-V missed three of our five marks. Its reaction enthalpies are off by 7 kJ/mol on average (8%) in 27 cases with no transition metal, which passed, and by 20 (24%) in 14 with one, which missed. Its 16 rates of abstraction are off threefold on average, which passed. Its 12 other rates are off twentyfold, and their changes between like cases by 106%, which missed. The worst are its only two of transition metals: Ti(NMe2)4 with NH3 is ten million times too slow, for no known reason, and Fe(CO)4 with H2, which changes spin, 20,000 times too fast. Its 20 activation energies are off by 7 kJ/mol (42%), which missed. In that order CCSD(T), which lacks that Ti case, is off by 6%, 16%, elevenfold, eightfold and 21%. Four more cases have no calculated rate. Nearly all the rates are of silanes and germanes, and none is of Mo, W, Ru, Rh or Ir, nor of an exchange between centres, a silylation, an addition to an oxo or a transfer of O.", "In 47 random cases with a rate, most of them small, a separate search from other random starts gave one over ten times higher in 1 (2%), by 300,000 times, and over ten times lower in 2.", "DFT refines only the potential's lowest saddle for a stage, unless that fails. "], "molecules": {"Hf(CH3O)3F": {"spin": "singlet", "reacting_bonds": ["Hf–F 1.94 Å, order 0.91"], "charges_e": ["Hf +0.91"], "dipole_D": 2.87, "symmetry_number": 3}, "CH3OH": {"spin": "singlet", "reacting_bonds": ["H–O 0.96 Å, order 0.98"], "dipole_D": 1.78, "symmetry_number": 1}, "Hf(CH3O)4": {"spin": "singlet", "reacting_bonds": ["Hf–O 1.93 Å, order 0.98"], "charges_e": ["Hf +0.88"], "dipole_D": 0.02, "symmetry_number": 12}, "HF": {"spin": "singlet", "reacting_bonds": ["H–F 0.93 Å, order 0.97"], "dipole_D": 1.9, "symmetry_number": 1}}, "reaction_enthalpy_at_298_K_kJ_mol": {"ωB97M-V": 48.6, "PW6B95-D3(BJ)": 47.4, "PBE0-D3(BJ)": 47.2, "r²SCAN-D4": 51.2, "CCSD(T)": 42.4, "range": "8.8 kJ/mol, 19% of their mean size", "signs": "agree"}, "of_which_zero_point_kJ_mol": -8.1, "reaction_entropy_at_298_K_J_mol_K": -22.9, "ωB97M-V_reaction_free_energy_at_1_bar_kJ_mol": {"100 °C": 58.1, "200 °C": 61.7, "300 °C": 65.3, "400 °C": 69.0}, "paths": [{"whole_spin": "singlet", "tries": 300, "path": "The lowest found. A lower one may exist.", "stages": [{"saddle_between": "the reactants' complex and the products' complex, by descents on the potential, whose saddle is like this one", "imaginary_mode_cm-1": "94i", "enthalpy_over_the_free_reactants_at_298_K_kJ_mol": {"ωB97M-V": 3.0, "PW6B95-D3(BJ)": 7.3, "PBE0-D3(BJ)": 2.0, "r²SCAN-D4": -4.0, "range": "11.3 kJ/mol, of values near zero", "signs": "differ"}, "of_which_zero_point_kJ_mol": -2.9, "entropy_at_298_K_J_mol_K": -155.3, "parting": ["Hf–F 2.38 Å, order 0.31", "H–O 1.32 Å, order 0.31"], "forming": ["Hf–O 2.08 Å, order 0.66", "H–F 1.06 Å, order 0.64"], "charge_on_the_first_reactants_atoms_e": -0.01, "structure_Å": "Hf 0.00 0.00 0.00; C -0.40 1.31 3.01; H -1.03 2.21 2.87; H -0.88 0.67 3.77; H 0.58 1.63 3.40; O -0.25 0.62 1.81; C 3.23 0.15 -0.71; H 3.45 -0.67 -1.42; H 3.91 0.04 0.16; H 3.45 1.11 -1.21; O 1.90 0.10 -0.30; C -1.60 1.84 -2.19; H -0.98 2.69 -2.54; H -1.71 1.12 -3.02; H -2.60 2.24 -1.93; O -1.02 1.23 -1.08; F -0.17 -1.52 -1.82; C -1.34 -2.71 1.32; H -1.36 -2.16 2.27; H -2.37 -3.01 1.06; H -0.73 -3.62 1.45; O -0.79 -1.90 0.31; H -0.56 -2.04 -0.98"}], "lowest_complexes_found": [{"what": "the reactants' complex", "enthalpy_over_the_free_reactants_at_298_K_kJ_mol": {"ωB97M-V": -59.4, "PW6B95-D3(BJ)": -52.4, "PBE0-D3(BJ)": -52.5, "r²SCAN-D4": -59.6, "range": "7.2 kJ/mol, 13% of their mean size", "signs": "agree"}, "entropy_at_298_K_J_mol_K": -158.2, "parting": ["Hf–F 1.95 Å, order 0.88", "H–O 0.97 Å, order 0.92"], "forming": ["Hf–O 2.38 Å, order 0.29", "H–F 3.30 Å, order 0.00"], "charge_on_the_first_reactants_atoms_e": -0.19}]}], "rates": {"°C": [100, 200, 300, 400], "log10_rate_constant_cm3_per_molecule_and_s": {"ωB97M-V": [-17.4, -16.1, -15.3, -14.9], "PW6B95-D3(BJ)": [-17.3, -16.0, -15.4, -15.1], "PBE0-D3(BJ)": [-17.2, -15.9, -15.2, -14.8], "r²SCAN-D4": [-17.8, -16.3, -15.4, -14.8], "range": [0.6, 0.4, 0.2, 0.3]}, "ωB97M-V_log10_chance_per_collision": [-8.0, -6.7, -6.0, -5.6], "ωB97M-V_limited_at_300_°C_by": "the products' parting, so this is only a ceiling, and the need to line up can make the real rate far lower", "ωB97M-V_tunnelling_factor_at_the_highest_saddle": [1.0, 1.0, 1.0, 1.0]}, "run_times": ["search over shapes, conformers and spins, with the learned potential OrbMol-v2, 4 runs (2 to 21 atoms): 12 to 63 s each on 4 vCPUs (AMD EPYC, Intel Xeon).", "ωB97X-D3(BJ) relaxations and vibrations, and single points in four functionals, in PySCF, 2 runs (17 to 21 atoms): 1,265 to 1,650 s each on 8 vCPUs (AMD EPYC, Intel Xeon).", "ωB97X-D3(BJ) relaxations and vibrations, and single points in four functionals, in PySCF, 2 runs (2 to 6 atoms): 10 to 31 s each on 4 vCPUs (AMD EPYC).", "search for a reaction's path, with the learned potential OrbMol-v2, 2 runs (23 atoms): 980 to 1,693 s each on 16 vCPUs (AMD EPYC).", "ωB97X-D3(BJ) saddle search and vibrations, and single points in four functionals, in PySCF (23 atoms): 2,522 s on 16 vCPUs (Intel Xeon).", "ωB97X-D3(BJ) relaxation of a complex, its vibrations, and single points in four functionals, in PySCF (23 atoms): 2,307 s on 16 vCPUs (AMD EPYC).", "CCSD(T) in a triple-zeta basis, and MP2 in that and a quadruple-zeta one, in PySCF, 2 runs (17 to 21 atoms): 3,328 to 6,277 s each on 32 vCPUs (AMD EPYC).", "CCSD(T) in a triple-zeta basis, and MP2 in that and a quadruple-zeta one, in PySCF, 2 runs (2 to 6 atoms): 4 to 21 s each on 4 vCPUs (AMD EPYC)."]}